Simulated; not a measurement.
{"formula": "Li3Ra2TaN4", "space_group": "C2/c", "property": "band gap", "method": {"name": "HSE06, without phonons or spin–orbit coupling, but for the values that name the coupling", "program": "dft", "known_error": "In our tests on 150 semiconductors to which it gave 1 to 4 eV, HSE06 missed the measured gap by 0.3 eV on average, and was up to about 1 eV too narrow in ionic ones."}, "notes": ["The change that spin–orbit coupling makes to the gap is from HSE06 made self-consistent with it.", "Coordinates of k are in the reciprocal axes of the conventional cell.", "The remaining notes are on the crystal's structure and ground state.", "Nearly all the compounds of Ra from which the hull is built are copies of like elements' compounds, so a missing competing phase is likelier than usual."], "structure": {"cell": {"a": 11.425, "b": 5.733, "c": 11.22, "beta": 117.93}, "sites": [["Li", "4e", 0, 0.0927, 0.25], ["Li", "8f", 0.1804, 0.2217, 0.5467], ["Ra", "8f", 0.1519, 0.2708, 0.1105], ["Ta", "4e", 0, 0.6171, 0.25], ["N", "8f", 0.0745, 0.1812, 0.6614], ["N", "8f", 0.1362, 0.4119, 0.3814]], "relaxed_in": "r²SCAN", "starting_structure": "a guess, made by putting other elements into another crystal's structure, with its cell estimated from like compounds, by learned potentials and a fit to DFT's volumes"}, "values": {"band_gap_eV": 3.14, "gap_type": "indirect, but nearly direct", "valence_top_at": "zone-boundary point k = (0.5, 0.5, −0.5)", "conduction_bottom_at": "Γ", "least_direct_gap_eV": 3.16, "least_direct_gap_at": "Γ", "band_gap_with_spin_orbit_eV": 3.11, "gap_type_with_spin_orbit": "direct, or nearly so", "least_direct_gap_with_spin_orbit_eV": 3.11}, "ground_state": {"method": "r²SCAN", "program": "dft", "energy_above_hull_meV_per_atom": 11, "band_gap_eV": 2.68, "band_gap_with_spin_orbit_eV": 2.67, "magnetic_order": "none"}, "run_times": {"this_property": ["HSE06 single point with band energies (20 atoms, 30 k-points, bands at 6 k-points): 34 s on 32 vCPUs (Intel Xeon).", "HSE06 single point with band energies (20 atoms, 15 k-points, bands at 2 k-points): 24 s on 16 vCPUs (Intel Xeon).", "HSE06+SOC single point with band energies (20 atoms, 15 k-points, bands at 2 k-points): 21 min on 32 vCPUs (Intel Xeon).", "Together these used 11 vCPU-hours."]}}